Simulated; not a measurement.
{"formula": "Sr2(Se2O5)(SeO3)", "space_group": "P-1", "property": "effective masses", "method": {"name": "r²SCAN without spin–orbit coupling or phonons, as the bare bands' conductivity masses, averaged over each edge's carriers at 300 K", "program": "The DFT code and BoltzTraP2 26.3.1", "known_error": "We have no test on bands as narrow as its holes', whose masses depend strongly on the functional, and whose real carriers often hop as small polarons, while in our tests the electrons' masses of 12 semiconductors were 8% off HSE06's."}, "notes": ["A carrier's mass is the harmonic mean over directions.", "The distance to the next band is the least at one k-point, among the states within 0.1 eV of the edge.", "Coordinates of k are in the reciprocal axes of the conventional cell.", "The remaining notes are on the crystal's structure and ground state.", "The gap in r²SCAN is typically 20 to 30% too narrow, by our tests."], "caution": "Some of these results are doubtful; see the notes after them.", "structure": {"cell": {"a": 5.728, "b": 8.623, "c": 9.164, "alpha": 93.7, "beta": 96.01, "gamma": 99.6}, "sites": [["Sr", "2i", 0.198, 0.329, 0.0341], ["Sr", "2i", 0.26, 0.5448, 0.6506], ["Se", "2i", 0.2006, 0.1726, 0.4141], ["Se", "2i", 0.2916, 0.9415, 0.8188], ["Se", "2i", 0.3341, 0.6853, 0.2425], ["O", "2i", 0.0251, 0.9737, 0.694], ["O", "2i", 0.043, 0.3055, 0.4743], ["O", "2i", 0.0595, 0.5757, 0.1817], ["O", "2i", 0.2004, 0.7576, 0.8633], ["O", "2i", 0.2598, 0.0606, 0.9601], ["O", "2i", 0.3463, 0.259, 0.2833], ["O", "2i", 0.41, 0.6264, 0.4103], ["O", "2i", 0.4939, 0.417, 0.8565]], "relaxed_in": "r²SCAN", "starting_structure": "a guess, made by putting other elements into another crystal's structure, and relaxing or resizing it with learned potentials"}, "values": {"electron_mass_mₑ": 2.8, "electron_masses_by_direction_mₑ": {"at 7° from [101]": 1.1, "at 22° from [10−1]": 8.2, "at 9° from b": 21}, "electron_density_of_states_mass_mₑ": 5.1, "effective_density_of_conduction_states_at_300_K_per_cm3": 2.9e+20, "conduction_bottom_at": "near k = (−0.06, 0.2, 0.07)", "distance_to_the_next_conduction_band_eV": 0.49, "hole_mass_mₑ": 10, "hole_masses_by_direction_mₑ": {"at 4° from [11−1]": 5.7, "at 8° from [011]": 11, "at 20° from the normal to the bc plane": 32}, "hole_density_of_states_mass_mₑ": 11, "effective_density_of_valence_states_at_300_K_per_cm3": 8.9e+20, "valence_top_at": "near k = (0.28, 0.13, −0.54)", "distance_to_the_next_valence_band_eV": 0.01}, "ground_state": {"method": "r²SCAN", "program": "dft", "energy_above_hull_meV_per_atom": 3, "magnetic_order": "none"}, "notes_on_the_results": {"notes": ["HSE06 puts the valence top at zone-boundary point k = (0.5, 0, −0.5), so the holes' masses may differ from these."]}, "run_times": {"this_property": ["r²SCAN single point with band energies, 6 runs (26 atoms, 24 k-points): from 10 s (bands at 2 k-points) to 40 s (bands at 320 k-points) on 16 vCPUs (AMD EPYC), summing to 3.0 min.", "BoltzTraP2, band interpolation and Boltzmann transport (26 atoms, 6 bands, 589 irreducible k-points): 8 s on 4 vCPUs (AMD EPYC).", "Together these used 49 vCPU-minutes."]}}